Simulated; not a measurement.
{"reaction": "Ga(CH3)3 + HI → Ga(CH3)2I + CH4", "what": "Protolysis in the gas: the I of HI takes the place of CH3 on Ga, and that leaves with its H.", "about": "One reaction of two uncharged molecules in the gas. The first is a precursor for atomic layer or chemical vapour deposition, a fragment of one or the product of its earlier exchanges, and the other a co-reactant, etchant, by-product or radical that it may meet. Such reactions run where doses overlap, and are only analogues of those on a surface. The reaction was listed by rule, so the same pair may react faster in another way, and its molecules may never have been made. Each is taken as a monomer, though some, such as BH3 and many of Al's, dimerise. Formulas show which atoms are joined, and no multiple bonds.", "method": {"program": "PySCF 2.15.1, in Gaussian basis sets with density fitting. Elements beyond Kr have scalar-relativistic core potentials, and lighter ones no relativity.", "search": "The learned potential OrbMol-v2 searched each molecule's shapes, conformers and spins. It sought the path from random guesses with the bonds half made, and by drawing the free molecules together, and followed each saddle down on both sides. Isomers of one complex are taken to interconvert freely.", "structures": "The lowest few forms of each molecule and the lowest path's saddles were relaxed in ωB97X-D3(BJ), in def2-TZVP with def2-SVP on C and H. So were that path's intermediates, and the reactants' complex and the deepest one where the potential binds them by over 34 kJ/mol, in one whole spin. That functional also gave the harmonic vibrations (by finite differences), the dipoles, the Mayer bond orders and the Hirshfeld charges, whose free atoms are spherical, spin-restricted Hartree–Fock ones.", "energies": "Single points on those structures in def2-TZVPD, with no counterpoise correction. ωB97M-V is the main method, and each molecule has the spin that is lowest in it. Open shells are unrestricted, and so is a singlet saddle, pair's complex or molecule with a partly filled d shell, where ωB97X-D3(BJ) finds that lower. Those states were tested for stability only in that functional, from which the others start. The d⁰ molecules of Cr, Ru and Os were tested too, unless a doubt says otherwise, but are taken as open shells only where all four functionals prefer that by 8 kJ/mol or more, since exact exchange favours it. Other singlet molecules are restricted and untested. r²SCAN has no exact exchange, and usually puts barriers too low. Spin–orbit coupling is left out, but for the levels of free O, OH and halogen atoms, which are from separate first-order PBE0 runs in our DFT code.", "CCSD(T)": "On restricted Hartree–Fock orbitals with a frozen core, in def2-TZVPP, plus MP2's change on going to def2-QZVPP. It isn't extrapolated to a complete basis. Transition metals' outer s and p shells, and the d shells of Ga to Br and In to I, are correlated in these valence bases with no counterpoise correction, which overbinds their saddles and complexes (by up to 26 kJ/mol, or 39%, in a few tests in MP2).", "thermal_terms": "Ideal gases at 1 bar, of rigid rotors with unscaled harmonic vibrations, each in one conformer. The entropy of modes under about 100 cm⁻¹ is damped by Grimme's formula. All the methods share these terms.", "rates": "Transition-state theory from the free reactants over each saddle, with Eckart's tunnelling. That is in series with their meeting, as hard spheres 5 Å across, and with the products' parting, by detailed balance with such a meeting (or for a single product, with its falling apart at kT/h). They're forward rates, in the limit of high pressure, with any complex in a steady state. An error of 10 kJ/mol changes one eightfold at 300 °C. The shared entropies' error can be tenfold too, and isn't in the spread."}, "known_errors": ["Against measurements on small molecules, ωB97M-V missed three of our five marks. Its reaction enthalpies are off by 7 kJ/mol on average (8%) in 27 cases with no transition metal, which passed, and by 20 (24%) in 14 with one, which missed. Its 16 rates of abstraction are off threefold on average, which passed. Its 12 other rates are off twentyfold, and their changes between like cases by 106%, which missed. The worst are its only two of transition metals: Ti(NMe2)4 with NH3 is ten million times too slow, for no known reason, and Fe(CO)4 with H2, which changes spin, 20,000 times too fast. Its 20 activation energies are off by 7 kJ/mol (42%), which missed. In that order CCSD(T), which lacks that Ti case, is off by 6%, 16%, elevenfold, eightfold and 21%. Four more cases have no calculated rate. Nearly all the rates are of silanes and germanes, and none is of Mo, W, Ru, Rh or Ir, nor of an exchange between centres, a silylation, an addition to an oxo or a transfer of O.", "In 47 random cases with a rate, most of them small, a separate search from other random starts gave one over ten times higher in 1 (2%), by 300,000 times, and over ten times lower in 2.", "DFT refines only the potential's lowest saddle for a stage, unless that fails. "], "molecules": {"Ga(CH3)3": {"spin": "singlet", "reacting_bonds": ["Ga–C 1.97 Å, order 1.03"], "charges_e": ["Ga +0.52"], "dipole_D": 0.0, "symmetry_number": 6}, "HI": {"spin": "singlet", "reacting_bonds": ["H–I 1.61 Å, order 0.99"], "dipole_D": 0.51, "symmetry_number": 1}, "Ga(CH3)2I": {"spin": "singlet", "reacting_bonds": ["Ga–I 2.49 Å, order 1.03"], "charges_e": ["Ga +0.47"], "dipole_D": 2.83, "symmetry_number": 2}, "CH4": {"spin": "singlet", "reacting_bonds": ["H–C 1.10 Å, order 1.00"], "dipole_D": 0.0, "symmetry_number": 12}}, "reaction_enthalpy_at_298_K_kJ_mol": {"ωB97M-V": -157.1, "PW6B95-D3(BJ)": -165.0, "PBE0-D3(BJ)": -162.7, "r²SCAN-D4": -163.8, "CCSD(T)": -157.9, "range": "7.9 kJ/mol, 5% of their mean size", "signs": "agree"}, "of_which_zero_point_kJ_mol": 13.6, "reaction_entropy_at_298_K_J_mol_K": -8.2, "ωB97M-V_reaction_free_energy_at_1_bar_kJ_mol": {"100 °C": -154.2, "200 °C": -153.5, "300 °C": -152.5, "400 °C": -151.5}, "paths": [{"whole_spin": "singlet", "tries": 192, "path": "The lowest found. A lower one may exist.", "stages": [{"saddle_between": "the reactants' complex and the products' complex, by descents on the potential, whose saddle is like this one", "imaginary_mode_cm-1": "704i", "enthalpy_over_the_free_reactants_at_298_K_kJ_mol": {"ωB97M-V": 20.5, "PW6B95-D3(BJ)": 11.9, "PBE0-D3(BJ)": 0.6, "r²SCAN-D4": -5.1, "CCSD(T)": 14.2, "range": "25.6 kJ/mol, 245% of their mean size", "signs": "differ"}, "of_which_zero_point_kJ_mol": 3.4, "entropy_at_298_K_J_mol_K": -144.2, "parting": ["Ga–C 2.08 Å, order 0.76", "H–I 1.77 Å, order 0.64"], "forming": ["Ga–I 2.91 Å, order 0.32", "H–C 1.66 Å, order 0.21"], "charge_on_the_first_reactants_atoms_e": 0.01, "structure_Å": "Ga 0.00 0.00 0.00; C 0.57 -1.87 0.05; H 1.62 -1.97 -0.26; H -0.04 -2.49 -0.62; H 0.48 -2.28 1.07; C -1.79 0.79 0.01; H -2.47 0.25 -0.66; H -2.22 0.75 1.03; H -1.76 1.84 -0.30; C 1.45 1.29 0.76; H 2.51 1.03 0.64; H 1.31 2.38 0.63; H 1.18 1.07 1.81; I 0.98 0.84 -2.60; H 1.30 1.14 -0.89"}]}], "rates": {"°C": [100, 200, 300, 400], "log10_rate_constant_cm3_per_molecule_and_s": {"ωB97M-V": [-16.6, -15.9, -15.3, -14.9], "PW6B95-D3(BJ)": [-15.4, -14.9, -14.5, -14.2], "PBE0-D3(BJ)": [-13.9, -13.7, -13.5, -13.4], "r²SCAN-D4": [-13.2, -13.1, -13.1, -13.0], "CCSD(T)": [-15.8, -15.2, -14.8, -14.4], "range": [3.4, 2.8, 2.2, 1.9]}, "ωB97M-V_log10_chance_per_collision": [-7.1, -6.4, -5.9, -5.5], "ωB97M-V_limited_at_300_°C_by": "a saddle", "ωB97M-V_tunnelling_factor_at_the_highest_saddle": [1.4, 1.2, 1.1, 1.1]}, "run_times": ["search over shapes, conformers and spins, with the learned potential OrbMol-v2, 4 runs (2 to 13 atoms): 7 to 19 s each on 4 vCPUs (AMD EPYC, Intel Xeon).", "ωB97X-D3(BJ) relaxations and vibrations, and single points in four functionals, in PySCF, 3 runs (2 to 13 atoms): 11 to 341 s each on 4 vCPUs (AMD EPYC, Intel Xeon).", "ωB97X-D3(BJ) relaxations and vibrations, and single points in four functionals, in PySCF (10 atoms): 193 s on 8 vCPUs (AMD EPYC).", "search for a reaction's path, with the learned potential OrbMol-v2, 2 runs (15 atoms): 255 to 378 s each on 16 vCPUs (AMD EPYC, Intel Xeon).", "ωB97X-D3(BJ) saddle search and vibrations, and single points in four functionals, in PySCF (15 atoms): 431 s on 8 vCPUs (AMD EPYC).", "CCSD(T) in a triple-zeta basis, and MP2 in that and a quadruple-zeta one, in PySCF, 2 runs (10 to 15 atoms): 614 to 1,049 s each on 16 vCPUs (AMD EPYC).", "CCSD(T) in a triple-zeta basis, and MP2 in that and a quadruple-zeta one, in PySCF (13 atoms): 567 s on 8 vCPUs (Intel Xeon).", "CCSD(T) in a triple-zeta basis, and MP2 in that and a quadruple-zeta one, in PySCF, 2 runs (2 to 5 atoms): 5 to 7 s each on 4 vCPUs (AMD EPYC)."]}